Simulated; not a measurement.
{"material": "amorphous Si₈₀Sr₂₀ oxynitride with 17% N", "family": "silicate, aluminate and oxynitride glasses", "design": {"Al": 0, "Mg": 0, "Sr": 20, "La": 0, "Y": 0, "Sc": 0, "Ta": 0, "Ti": 0, "nitrogen": 17}, "nominal_atomic_percent": {"Si": 30.09, "Sr": 7.52, "O": 51.78, "N": 10.61}, "method": "One small cell of this glass, which a learned potential quenched from the melt. r²SCAN in the DFT code relaxed the atoms without spin, in a cell whose volume the potential had set, and HSE06 was run on the result. A gap lies between a cell's highest filled and lowest empty levels at Γ, so tail and defect states count. The formation energy is from the elements' crystals and O₂ and N₂ molecules, with no correction. The quench is many orders of magnitude faster than any real melt's, and the glass has no hydrogen or pores, so a deposited film may be denser or lighter. This composition may crystallise, unmix or lose nitrogen when it is really melted.", "check_against_measurements": "None of these values has been checked against measurements.", "atoms_in_the_cell": {"N": 8, "O": 40, "Si": 23, "Sr": 6}, "shows_crystalline_order": false, "formation_energy_ev_per_atom": -2.656, "r2scan_gap_ev": 4.024, "hse06_gap_ev": 4.903, "relaxation": {"converged": true, "steps": 7, "energy_change_ev": -0.099, "largest_force_left_ev_per_angstrom": 0.045}, "structure_from_the_learned_potential": {"cubic_cell_side_angstrom": 10.329, "positions_angstrom": {"N": [[7.838, 0.53, 2.745], [9.848, 8.54, 6.476], [2.327, 8.314, 2.184], [5.52, 2.111, 3.779], [6.761, 3.309, 6.314], [10.255, 7.007, 3.26], [7.168, 5.888, 2.026], [4.82, 6.693, 2.433]], "O": [[2.576, 5.707, 3.247], [5.568, 6.474, 9.946], [3.61, 7.784, 4.522], [2.189, 2.423, 9.784], [0.87, 6.897, 8.278], [7.756, 3.08, 3.757], [9.095, 1.088, 0.327], [1.59, 2.594, 6.561], [1.778, 3.839, 1.55], [9.526, 2.569, 8.371], [3.447, 0.583, 2.677], [5.427, 0.999, 0.136], [7.346, 9.437, 0.522], [4.722, 9.103, 1.151], [4.422, 6.752, 6.966], [5.801, 4.876, 4.349], [4.745, 9.251, 6.363], [4.344, 3.334, 0.717], [6.099, 3.042, 9.0], [2.999, 0.713, 7.937], [3.408, 1.105, 5.281], [4.231, 2.806, 7.13], [9.814, 9.282, 1.878], [7.198, 8.747, 7.065], [6.686, 7.27, 4.523], [6.837, 2.763, 1.338], [6.089, 0.901, 7.404], [2.329, 8.307, 6.765], [9.591, 5.342, 9.693], [0.664, 0.402, 9.044], [0.536, 4.341, 3.844], [5.431, 9.196, 8.96], [0.512, 7.393, 0.475], [2.965, 3.058, 3.669], [1.03, 6.278, 5.734], [8.854, 7.843, 8.949], [2.678, 10.206, 0.18], [2.698, 4.997, 9.685], [9.002, 5.35, 5.312], [8.63, 0.071, 8.234]], "Si": [[3.851, 1.684, 3.831], [5.806, 9.761, 0.126], [0.86, 7.586, 6.73], [0.542, 7.961, 2.03], [5.692, 2.585, 0.169], [6.215, 6.205, 3.438], [8.75, 8.885, 7.675], [2.982, 1.824, 6.689], [2.818, 3.713, 0.271], [5.859, 6.369, 1.131], [3.303, 7.144, 3.078], [3.804, 7.942, 6.104], [9.536, 1.137, 9.055], [5.857, 9.649, 7.433], [6.355, 3.375, 4.698], [8.545, 10.253, 1.361], [10.038, 6.853, 9.49], [6.963, 1.92, 2.804], [2.014, 4.22, 3.124], [10.302, 5.857, 4.496], [5.816, 2.514, 7.441], [3.246, 9.685, 1.625], [2.166, 0.857, 9.317]], "Sr": [[9.331, 2.93, 5.829], [3.408, 7.258, 9.196], [9.041, 4.346, 1.512], [8.508, 8.74, 4.245], [0.962, 4.275, 8.155], [6.727, 6.035, 6.658]]}}, "structure_relaxed_by_dft": {"cubic_cell_side_angstrom": 10.329, "positions_angstrom": {"N": [[7.867, 0.559, 2.757], [9.852, 8.549, 6.46], [2.31, 8.319, 2.193], [5.517, 2.115, 3.77], [6.751, 3.301, 6.303], [10.211, 6.964, 3.22], [7.162, 5.909, 2.069], [4.821, 6.721, 2.448]], "O": [[2.58, 5.715, 3.254], [5.568, 6.431, 9.97], [3.592, 7.779, 4.541], [2.178, 2.421, 9.773], [0.847, 6.889, 8.256], [7.739, 3.107, 3.751], [9.07, 1.068, 0.3], [1.573, 2.569, 6.556], [1.808, 3.841, 1.558], [9.516, 2.577, 8.363], [3.441, 0.591, 2.667], [5.451, 0.992, 0.121], [7.338, 9.42, 0.567], [4.714, 9.117, 1.151], [4.429, 6.721, 6.956], [5.784, 4.875, 4.35], [4.755, 9.239, 6.379], [4.351, 3.317, 0.7], [6.1, 3.045, 8.991], [2.982, 0.705, 7.939], [3.41, 1.088, 5.279], [4.216, 2.785, 7.132], [9.796, 9.273, 1.891], [7.213, 8.757, 7.04], [6.687, 7.261, 4.555], [6.841, 2.775, 1.324], [6.087, 0.901, 7.409], [2.348, 8.311, 6.793], [9.57, 5.372, 9.696], [0.649, 0.405, 9.034], [0.564, 4.338, 3.85], [5.469, 9.181, 8.969], [0.496, 7.401, 0.467], [2.978, 3.057, 3.702], [1.05, 6.332, 5.695], [8.867, 7.88, 8.944], [2.64, 10.217, 0.195], [2.692, 4.972, 9.685], [9.034, 5.328, 5.316], [8.625, 0.101, 8.196]], "Si": [[3.853, 1.676, 3.835], [5.816, 9.754, 0.13], [0.87, 7.608, 6.727], [0.521, 7.948, 2.016], [5.702, 2.58, 0.16], [6.195, 6.214, 3.47], [8.758, 8.906, 7.661], [2.964, 1.808, 6.685], [2.823, 3.69, 0.264], [5.86, 6.362, 1.156], [3.305, 7.151, 3.09], [3.812, 7.934, 6.125], [9.529, 1.149, 9.042], [5.875, 9.643, 7.441], [6.338, 3.384, 4.687], [8.548, 10.261, 1.366], [10.031, 6.871, 9.477], [6.969, 1.941, 2.796], [2.039, 4.217, 3.126], [10.324, 5.852, 4.495], [5.804, 2.513, 7.437], [3.234, 9.687, 1.617], [2.151, 0.856, 9.315]], "Sr": [[9.357, 2.873, 5.802], [3.437, 7.187, 9.172], [9.065, 4.501, 1.572], [8.488, 8.718, 4.236], [0.957, 4.283, 8.15], [6.77, 6.001, 6.668]]}}, "run_times": ["a learned potential's quench at 7 K/ps in LAMMPS, 4 melts to a run, 4 runs (396 to 399 atoms): 3,064 to 3,201 s each on 4 vCPUs (AMD EPYC, Intel Xeon).", "a learned potential's quench of 6 small cells in LAMMPS (77 atoms): 163 s on 4 vCPUs (AMD EPYC).", "r²SCAN relaxation, 6 runs (75 to 77 atoms): 22 to 39 s each on 16 vCPUs (AMD EPYC, Intel Xeon).", "r²SCAN single point, 6 runs (75 to 77 atoms): 5 to 20 s each on 16 vCPUs (AMD EPYC, Intel Xeon).", "HSE06 single point, 6 runs (75 to 77 atoms): 10 to 49 s each on 16 vCPUs (AMD EPYC, Intel Xeon)."]}